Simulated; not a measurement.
{"formula": "Y3Mg3PdGe2", "space_group": "P-62m", "property": "plasma frequency and Fermi velocity", "method": {"name": "r²SCAN", "program": "The DFT code and BoltzTraP2 26.3.1", "known_error": "In our tests on 28 metals, its plasma frequencies missed the measured ones by 13% in the median and were mostly too high, most of all in the magnets Fe and FeSn, at 1.7 and 2.6 times the measured."}, "notes": ["BoltzTraP2 interpolated the bands from 108 irreducible k-points. The sums over the Fermi surface are at 300 K, without spin–orbit coupling. The plasma frequency is Drude's, unscreened. All electrons are taken to have one mean free path λ, which isn't calculated. Correlations that make electrons heavier are left out."], "structure": {"cell": {"a": 7.285, "c": 4.258}, "sites": [["Y", "3f", 0.4168, 0, 0], ["Mg", "3g", 0.7596, 0, 0.5], ["Pd", "1a", 0, 0, 0], ["Ge", "2d", "1/3", "2/3", 0.5]], "relaxed_in": "r²SCAN", "starting_structure": "a guess, made by putting other elements into another crystal's structure, and relaxing or resizing it with learned potentials"}, "values": {"plasma_frequency_eV": 2.36, "rms_fermi_velocity_1e5_m_per_s": 4.13, "resistivity_times_mean_free_path_1e-16_ohm_m2": 41.2, "lowest_plasma_frequency_eV": 1.63, "highest_plasma_frequency_eV": 3.37, "resistivity_times_mean_free_path_along_best_axis_1e-16_ohm_m2": 23.1, "resistivity_times_mean_free_path_along_worst_axis_1e-16_ohm_m2": 67.9}, "ground_state": {"method": "r²SCAN", "program": "dft", "energy_above_hull_meV_per_atom": 0, "magnetic_order": "none"}, "notes_on_the_results": {"notes": ["The plasma frequency is 1.63 eV in the ab plane and 3.37 along c, with a root mean square of 2.36. On their own k-mesh, these sums have 0.27 states per eV and atom at the Fermi level.", "The resistivity times λ is 67.9 × 10⁻¹⁶ Ω m² in the ab plane and 23.1 along c, with a harmonic mean of 41.2."]}, "run_times": {"this_property": ["r²SCAN single point with band energies (9 atoms, 324 k-points, bands at 48 k-points): 25 s on 4 vCPUs (AMD EPYC).", "r²SCAN single point with band energies, 2 runs (9 atoms, 324 k-points): 11 s (bands at 108 k-points) and 25 s (bands at 320 k-points) on 16 vCPUs (AMD EPYC).", "BoltzTraP2, band interpolation and Boltzmann transport, 2 runs (9 atoms, 5 bands): 3 s (108 irreducible k-points) and 4 s (48 irreducible k-points) on 4 vCPUs (AMD EPYC).", "Together these used 12 vCPU-minutes."]}}